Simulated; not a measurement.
{"series": "Ordered monolayers: R = pentafluorophenyl; bare Ta(110); 3.72 molecules per nm²", "what_changes": "the head", "about": "These values are gathered from the members' own records, and the series may have further members that aren't given here. A pair of members is compared in the methods that have both. The methods disagree on it if two put it in opposite orders, each by more than any stated margin, and it's otherwise too close to tell if one is within that margin. Signs are counted likewise. A percentage is null where the mean size is within the margin. Agreement between methods doesn't show that they're right.", "quantities": [{"quantity": "the energy of the equation, per molecule, in eV", "methods_and_checks": ["Plane-wave PAW DFT in VASP 6.6.1, at 0 K with no vibrations. rev-vdW-DF2 relaxed the structures, and r²SCAN+rVV10, optB88-vdW and BEEF-vdW are single points on those. These calculations missed our marks against measured monolayers, as their changes of work function are off by 69 to 87%, mostly too negative, and their energies are unchecked. A second, harder search of 55 random layers found a packing over 0.1 eV lower for 3 of them, by up to 0.3 eV (16%). It moved their changes of work function, which depend strongly on the packing, by about 0.14 eV (12%) on average, and by up to 1.6 eV."], "members": [{"member": "R–COOH → RCOO* + ½ H₂", "note": "A carboxylate has bent over, and binds through its carbon too, with two single C–O bonds. Its dipole is unlike the upright form's.", "rev-vdW-DF2": -3.79, "r²SCAN+rVV10": -4.25, "optB88-vdW": -4.01, "BEEF-vdW": -3.28}, {"member": "R–PO(OH)₂ → RPO₃H* + ½ H₂", "rev-vdW-DF2": -3.3, "r²SCAN+rVV10": -3.6, "optB88-vdW": -3.64, "BEEF-vdW": -2.95}, {"member": "R–SH → RS* + ½ H₂", "note": "This layer is overcrowded: in rev-vdW-DF2 that of 3.26 per nm², at -3.38 eV a molecule, is lower even per area. Another packing fell 2.57 eV a molecule lower in rev-vdW-DF2, as its C–F bond parted, so this layer may not last.", "rev-vdW-DF2": -2.95, "r²SCAN+rVV10": -3.35, "optB88-vdW": -3.05, "BEEF-vdW": -2.71}], "agreement": {"margin": 0.1, "all methods": {"on_each_member's_sign": {"agree": 3, "disagree": 0}, "on_each_pair's_order": {"agree": 3, "disagree": 0}}, "r²SCAN+rVV10 against rev-vdW-DF2": {"on_each_member's_sign": {"agree": 3, "disagree": 0}, "on_each_pair's_order": {"agree": 3, "disagree": 0}, "mean_difference": -0.387, "mean_absolute_difference_as_percent_of_the_mean_size": 11.6, "mean_absolute_difference_in_changes_between_members_as_percent_of_their_mean_size": 19.0}, "optB88-vdW against rev-vdW-DF2": {"on_each_member's_sign": {"agree": 3, "disagree": 0}, "on_each_pair's_order": {"agree": 3, "disagree": 0}, "mean_difference": -0.22, "mean_absolute_difference_as_percent_of_the_mean_size": 6.6, "mean_absolute_difference_in_changes_between_members_as_percent_of_their_mean_size": 28.6}, "BEEF-vdW against rev-vdW-DF2": {"on_each_member's_sign": {"agree": 3, "disagree": 0}, "on_each_pair's_order": {"agree": 3, "disagree": 0}, "mean_difference": 0.367, "mean_absolute_difference_as_percent_of_the_mean_size": 11.0, "mean_absolute_difference_in_changes_between_members_as_percent_of_their_mean_size": 32.1}}}, {"quantity": "the change of work function, in eV", "methods_and_checks": ["Plane-wave PAW DFT in VASP 6.6.1, at 0 K with no vibrations. rev-vdW-DF2 relaxed the structures, and r²SCAN+rVV10, optB88-vdW and BEEF-vdW are single points on those. These calculations missed our marks against measured monolayers, as their changes of work function are off by 69 to 87%, mostly too negative, and their energies are unchecked. A second, harder search of 55 random layers found a packing over 0.1 eV lower for 3 of them, by up to 0.3 eV (16%). It moved their changes of work function, which depend strongly on the packing, by about 0.14 eV (12%) on average, and by up to 1.6 eV."], "members": [{"member": "R–COOH → RCOO* + ½ H₂", "note": "A carboxylate has bent over, and binds through its carbon too, with two single C–O bonds. Its dipole is unlike the upright form's.", "rev-vdW-DF2": 0.09, "r²SCAN+rVV10": -0.09, "optB88-vdW": 0.17, "BEEF-vdW": 0.22}, {"member": "R–PO(OH)₂ → RPO₃H* + ½ H₂", "rev-vdW-DF2": -0.99, "r²SCAN+rVV10": -1.26, "optB88-vdW": -0.94, "BEEF-vdW": -0.88}, {"member": "R–SH → RS* + ½ H₂", "note": "This layer is overcrowded: in rev-vdW-DF2 that of 3.26 per nm², at -3.38 eV a molecule, is lower even per area. Another packing fell 2.57 eV a molecule lower in rev-vdW-DF2, as its C–F bond parted, so this layer may not last.", "rev-vdW-DF2": -0.3, "r²SCAN+rVV10": -0.52, "optB88-vdW": -0.24, "BEEF-vdW": -0.17}], "agreement": {"margin": 0.3, "all methods": {"on_each_member's_sign": {"agree": 1, "disagree": 0, "too_close_to_tell": 2}, "on_each_pair's_order": {"agree": 3, "disagree": 0}}, "r²SCAN+rVV10 against rev-vdW-DF2": {"on_each_member's_sign": {"agree": 1, "disagree": 0, "too_close_to_tell": 2}, "on_each_pair's_order": {"agree": 3, "disagree": 0}, "mean_difference": -0.223, "mean_absolute_difference_as_percent_of_the_mean_size": 48.6, "mean_absolute_difference_in_changes_between_members_as_percent_of_their_mean_size": 8.3}, "optB88-vdW against rev-vdW-DF2": {"on_each_member's_sign": {"agree": 1, "disagree": 0, "too_close_to_tell": 2}, "on_each_pair's_order": {"agree": 3, "disagree": 0}, "mean_difference": 0.0633, "mean_absolute_difference_as_percent_of_the_mean_size": 13.8, "mean_absolute_difference_in_changes_between_members_as_percent_of_their_mean_size": 2.8}, "BEEF-vdW against rev-vdW-DF2": {"on_each_member's_sign": {"agree": 1, "disagree": 0, "too_close_to_tell": 2}, "on_each_pair's_order": {"agree": 3, "disagree": 0}, "mean_difference": 0.123, "mean_absolute_difference_as_percent_of_the_mean_size": 26.8, "mean_absolute_difference_in_changes_between_members_as_percent_of_their_mean_size": 1.9}}}]}